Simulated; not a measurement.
{"reaction": "Sn(CH3O)2Cl2 + CH3OH → Sn(CH3O)3Cl + HCl", "what": "Protolysis in the gas: the CH3O of CH3OH takes the place of Cl on Sn, and that leaves with its H.", "about": "One reaction of two uncharged molecules in the gas. The first is a precursor for atomic layer or chemical vapour deposition, a fragment of one or the product of its earlier exchanges, and the other a co-reactant, etchant, by-product or radical that it may meet. Such reactions run where doses overlap, and are only analogues of those on a surface. The reaction was listed by rule, so the same pair may react faster in another way, and its molecules may never have been made. Each is taken as a monomer, though some, such as BH3 and many of Al's, dimerise. Formulas show which atoms are joined, and no multiple bonds.", "method": {"program": "PySCF 2.15.1, in Gaussian basis sets with density fitting. Elements beyond Kr have scalar-relativistic core potentials, and lighter ones no relativity.", "search": "The learned potential OrbMol-v2 searched each molecule's shapes, conformers and spins. It sought the path from random guesses with the bonds half made, and by drawing the free molecules together, and followed each saddle down on both sides. Isomers of one complex are taken to interconvert freely.", "structures": "The lowest few forms of each molecule and the lowest path's saddles were relaxed in ωB97X-D3(BJ), in def2-TZVP with def2-SVP on C and H. So were that path's intermediates, and the reactants' complex and the deepest one where the potential binds them by over 34 kJ/mol, in one whole spin. That functional also gave the harmonic vibrations (by finite differences), the dipoles, the Mayer bond orders and the Hirshfeld charges, whose free atoms are spherical, spin-restricted Hartree–Fock ones.", "energies": "Single points on those structures in def2-TZVPD, with no counterpoise correction. ωB97M-V is the main method, and each molecule has the spin that is lowest in it. Open shells are unrestricted, and so is a singlet saddle, pair's complex or molecule with a partly filled d shell, where ωB97X-D3(BJ) finds that lower. Those states were tested for stability only in that functional, from which the others start. The d⁰ molecules of Cr, Ru and Os were tested too, unless a doubt says otherwise, but are taken as open shells only where all four functionals prefer that by 8 kJ/mol or more, since exact exchange favours it. Other singlet molecules are restricted and untested. r²SCAN has no exact exchange, and usually puts barriers too low. Spin–orbit coupling is left out, but for the levels of free O, OH and halogen atoms, which are from separate first-order PBE0 runs in our DFT code.", "CCSD(T)": "On restricted Hartree–Fock orbitals with a frozen core, in def2-TZVPP, plus MP2's change on going to def2-QZVPP. It isn't extrapolated to a complete basis. Transition metals' outer s and p shells, and the d shells of Ga to Br and In to I, are correlated in these valence bases with no counterpoise correction, which overbinds their saddles and complexes (by up to 26 kJ/mol, or 39%, in a few tests in MP2).", "thermal_terms": "Ideal gases at 1 bar, of rigid rotors with unscaled harmonic vibrations, each in one conformer. The entropy of modes under about 100 cm⁻¹ is damped by Grimme's formula. All the methods share these terms.", "rates": "Transition-state theory from the free reactants over each saddle, with Eckart's tunnelling. That is in series with their meeting, as hard spheres 5 Å across, and with the products' parting, by detailed balance with such a meeting (or for a single product, with its falling apart at kT/h). They're forward rates, in the limit of high pressure, with any complex in a steady state. An error of 10 kJ/mol changes one eightfold at 300 °C. The shared entropies' error can be tenfold too, and isn't in the spread."}, "known_errors": ["Against measurements on small molecules, ωB97M-V missed three of our five marks. Its reaction enthalpies are off by 7 kJ/mol on average (8%) in 27 cases with no transition metal, which passed, and by 20 (24%) in 14 with one, which missed. Its 16 rates of abstraction are off threefold on average, which passed. Its 12 other rates are off twentyfold, and their changes between like cases by 106%, which missed. The worst are its only two of transition metals: Ti(NMe2)4 with NH3 is ten million times too slow, for no known reason, and Fe(CO)4 with H2, which changes spin, 20,000 times too fast. Its 20 activation energies are off by 7 kJ/mol (42%), which missed. In that order CCSD(T), which lacks that Ti case, is off by 6%, 16%, elevenfold, eightfold and 21%. Four more cases have no calculated rate. Nearly all the rates are of silanes and germanes, and none is of Mo, W, Ru, Rh or Ir, nor of an exchange between centres, a silylation, an addition to an oxo or a transfer of O.", "In 47 random cases with a rate, most of them small, a separate search from other random starts gave one over ten times higher in 1 (2%), by 300,000 times, and over ten times lower in 2.", "DFT refines only the potential's lowest saddle for a stage, unless that fails. "], "molecules": {"Sn(CH3O)2Cl2": {"spin": "singlet", "reacting_bonds": ["Sn–Cl 2.30 Å, order 1.00"], "charges_e": ["Sn +0.69"], "dipole_D": 0.39, "symmetry_number": 2}, "CH3OH": {"spin": "singlet", "reacting_bonds": ["H–O 0.96 Å, order 0.98"], "dipole_D": 1.78, "symmetry_number": 1}, "Sn(CH3O)3Cl": {"spin": "singlet", "reacting_bonds": ["Sn–O 1.93 Å, order 0.95"], "charges_e": ["Sn +0.75"], "dipole_D": 0.56, "symmetry_number": 3}, "HCl": {"spin": "singlet", "reacting_bonds": ["H–Cl 1.28 Å, order 0.99"], "dipole_D": 1.26, "symmetry_number": 1}}, "reaction_enthalpy_at_298_K_kJ_mol": {"ωB97M-V": 57.8, "PW6B95-D3(BJ)": 61.4, "PBE0-D3(BJ)": 63.0, "r²SCAN-D4": 58.0, "CCSD(T)": 52.0, "range": "11.0 kJ/mol, 19% of their mean size", "signs": "agree"}, "of_which_zero_point_kJ_mol": -10.6, "reaction_entropy_at_298_K_J_mol_K": -15.7, "ωB97M-V_reaction_free_energy_at_1_bar_kJ_mol": {"100 °C": 64.1, "200 °C": 66.1, "300 °C": 68.0, "400 °C": 69.9}, "paths": [{"whole_spin": "singlet", "tries": 184, "path": "The lowest found. A lower one may exist.", "stages": [{"saddle_between": "the reactants' complex and the products' complex, by descents on the potential, whose saddle is like this one", "imaginary_mode_cm-1": "255i", "enthalpy_over_the_free_reactants_at_298_K_kJ_mol": {"ωB97M-V": 39.2, "PW6B95-D3(BJ)": 43.0, "PBE0-D3(BJ)": 36.9, "r²SCAN-D4": 26.0, "CCSD(T)": 37.0, "range": "17.0 kJ/mol, 47% of their mean size", "signs": "agree"}, "of_which_zero_point_kJ_mol": -7.0, "entropy_at_298_K_J_mol_K": -165.8, "parting": ["Sn–Cl 2.98 Å, order 0.32", "H–O 1.36 Å, order 0.24"], "forming": ["Sn–O 1.99 Å, order 0.71", "H–Cl 1.43 Å, order 0.69"], "charge_on_the_first_reactants_atoms_e": -0.05, "structure_Å": "Sn 0.00 0.00 0.00; C 2.67 1.14 -0.10; H 2.56 1.58 0.91; H 3.14 0.14 0.00; H 3.34 1.78 -0.68; O 1.42 1.06 -0.78; C 0.23 -2.74 1.07; H -0.61 -3.30 0.63; H 1.05 -3.43 1.30; H -0.12 -2.28 2.01; O 0.73 -1.77 0.15; Cl -2.69 -1.27 0.19; Cl -0.50 0.98 2.01; C -1.48 1.72 -1.96; H -1.97 2.37 -1.22; H -0.49 2.13 -2.21; H -2.09 1.65 -2.87; O -1.33 0.39 -1.43; H -2.30 -0.35 -0.83"}], "lowest_complexes_found": [{"what": "the reactants' complex", "enthalpy_over_the_free_reactants_at_298_K_kJ_mol": {"ωB97M-V": -57.9, "PW6B95-D3(BJ)": -52.6, "PBE0-D3(BJ)": -51.0, "r²SCAN-D4": -58.5, "range": "7.5 kJ/mol, 14% of their mean size", "signs": "agree"}, "entropy_at_298_K_J_mol_K": -160.7, "parting": ["Sn–Cl 2.32 Å, order 0.96", "H–O 0.97 Å, order 0.94"], "forming": ["Sn–O 2.28 Å, order 0.36", "H–Cl 3.48 Å, order 0.00"], "charge_on_the_first_reactants_atoms_e": -0.22}]}], "rates": {"°C": [100, 200, 300, 400], "log10_rate_constant_cm3_per_molecule_and_s": {"ωB97M-V": [-20.6, -19.3, -18.5, -17.8], "PW6B95-D3(BJ)": [-21.2, -19.8, -18.8, -18.1], "PBE0-D3(BJ)": [-20.3, -19.1, -18.3, -17.7], "r²SCAN-D4": [-18.9, -17.9, -17.3, -16.8], "CCSD(T)": [-20.3, -19.1, -18.3, -17.7], "range": [2.3, 1.9, 1.5, 1.3]}, "ωB97M-V_log10_chance_per_collision": [-11.2, -10.0, -9.2, -8.6], "ωB97M-V_limited_at_300_°C_by": "a saddle", "ωB97M-V_tunnelling_factor_at_the_highest_saddle": [1.0, 1.0, 1.0, 1.0]}, "run_times": ["search over shapes, conformers and spins, with the learned potential OrbMol-v2, 4 runs (2 to 17 atoms): 10 to 58 s each on 4 vCPUs (AMD EPYC, Intel Xeon).", "ωB97X-D3(BJ) relaxations and vibrations, and single points in four functionals, in PySCF, 2 runs (13 to 17 atoms): 615 to 1,138 s each on 8 vCPUs (AMD EPYC).", "ωB97X-D3(BJ) relaxations and vibrations, and single points in four functionals, in PySCF, 2 runs (2 to 6 atoms): 8 to 31 s each on 4 vCPUs (AMD EPYC).", "search for a reaction's path, with the learned potential OrbMol-v2, 2 runs (19 atoms): 469 to 638 s each on 16 vCPUs (AMD EPYC).", "ωB97X-D3(BJ) saddle search and vibrations, and single points in four functionals, in PySCF (19 atoms): 1,214 s on 16 vCPUs (AMD EPYC).", "ωB97X-D3(BJ) relaxation of a complex, its vibrations, and single points in four functionals, in PySCF (19 atoms): 1,211 s on 16 vCPUs (AMD EPYC).", "CCSD(T) in a triple-zeta basis, and MP2 in that and a quadruple-zeta one, in PySCF, 2 runs (17 to 19 atoms): 4,619 to 7,796 s each on 32 vCPUs (AMD EPYC, Intel Xeon).", "CCSD(T) in a triple-zeta basis, and MP2 in that and a quadruple-zeta one, in PySCF (13 atoms): 1,758 s on 16 vCPUs (AMD EPYC).", "CCSD(T) in a triple-zeta basis, and MP2 in that and a quadruple-zeta one, in PySCF, 2 runs (2 to 6 atoms): 4 to 21 s each on 4 vCPUs (AMD EPYC)."]}